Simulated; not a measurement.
{"formula": "P2I2O9", "space_group": "Cc", "property": "orbital make-up of the electronic states", "method": {"name": "r²SCAN, with Löwdin's projections of the states", "program": "our DFT code", "known_error": "In our tests on 61 crystals, our DFT code and VASP agreed within 0.05 eV on a centre and 1 point on a share nine times in ten, but another choice of orbitals often changes a share by 10 to 60% of itself, and typically moves a centre by 0.1 eV, or by 0.3 for an early metal's d and 0.7 for a metal's p."}, "notes": ["Our DFT code projects the states on free atoms' orbitals, made orthogonal by Löwdin's method, and our own script averages over energy, so counts and shares are approximate.", "A shell's centre is the mean energy of the middle 80% of its filled states, over all its element's atoms, and its marks are the means around their 10% and 90% points. Its count includes its share of the bonds, so a formally empty shell has one too.", "What a shell has below the lowest energy that is counted, as in the 2s bands of N, O and F, is left out, so its count can be short.", "Energies are from the valence-band top, and states are counted down to −12 eV. A shell may have gaps between its marks, so its centre is a mean and needn't be a level. Weight in a distant band can pull a mark far out, and the centre too.", "The shares of the highest filled and the lowest empty state are means over any states that are degenerate with them. Those within 0.3 eV can differ, since a flatter band nearby can outweigh that state.", "The rest of the states lies in shells that aren't named, such as most elements' outer s, or in no orbital, as between the atoms.", "These states are calculated without spin–orbit coupling, which would split I 5p.", "The remaining notes are on the crystal's structure and ground state.", "The gap in r²SCAN is typically 20 to 30% too narrow, by our tests."], "values": {"filled_shells": {"P 3p": {"electrons_per_atom": 1.0, "centre_eV": -6.03, "lower_mark_eV": -8.4, "upper_mark_eV": -3.4}, "I 5p": {"electrons_per_atom": 2.7, "centre_eV": -4.81, "lower_mark_eV": -9.2, "upper_mark_eV": -0.2}, "O 2p": {"electrons_per_atom": 4.9, "centre_eV": -3.69, "lower_mark_eV": -7.6, "upper_mark_eV": -1.6}}, "shares_within_0.3_eV_of_the_valence_band_top_percent": {"I 5p": 58, "O 2p": 38, "P 3p": 1, "the rest": 3}, "shares_within_0.3_eV_of_the_conduction_band_bottom_percent": {"I 5p": 58, "O 2p": 26, "P 3p": 3, "the rest": 14}, "shares_of_the_highest_filled_state_percent": {"I 5p": 55, "O 2p": 42, "P 3p": 1, "the rest": 3}, "shares_of_the_lowest_empty_state_percent": {"I 5p": 57, "O 2p": 27, "P 3p": 2, "the rest": 13}}, "structure": {"cell": {"a": 5.241, "b": 14.915, "c": 10.227, "beta": 91.85}, "sites": [["P", "4a", 0, 0.1355, 0], ["P", "4a", 0.0337, 0.1444, 0.5662], ["I", "4a", 0.0197, 0.4934, 0.042], ["I", "4a", 0.2601, 0.218, 0.2811], ["O", "4a", 0.0107, 0.1588, 0.1476], ["O", "4a", 0.0158, 0.153, 0.4168], ["O", "4a", 0.0309, 0.2207, 0.9165], ["O", "4a", 0.1996, 0.0654, 0.9637], ["O", "4a", 0.2301, 0.4, 0.4646], ["O", "4a", 0.304, 0.1201, 0.6167], ["O", "4a", 0.3471, 0.4275, 0.1159], ["O", "4a", 0.4577, 0.1249, 0.2861], ["O", "4a", 0.4661, 0.2632, 0.1257]], "relaxed_in": "r²SCAN", "starting_structure": "a guess, made by putting other elements into another crystal's structure, and relaxing or resizing it with learned potentials"}, "ground_state": {"method": "r²SCAN", "program": "our DFT code", "energy_above_hull_meV_per_atom": 0, "magnetic_order": "none"}, "run_times": {"this_property": ["Our DFT code, r²SCAN single point with density of states (26 atoms, 75 k-points, 726-point k-mesh for the density of states): 4.2 min on 16 vCPUs (Intel Xeon)."]}}